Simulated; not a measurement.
{"subject": "a clean grain boundary", "material": "MoSi2 (C11b)", "boundary": "(109)[010] symmetric tilt boundary", "method": "Plane-wave PAW DFT in our DFT code, at 0 K, without vibrations or spin–orbit coupling. The cell is a periodic bicrystal of 90 atoms, with two equivalent boundaries about 13 Å apart. r²SCAN relaxed its atoms (to 0.01 eV/Å, from a shaken start in place of the program's test for saddles) and its third vector, with the other two held at r²SCAN's bulk lattice. The boundary's energy is the bicrystal's excess over the perfect crystal, on the same k-points in the plane. The work of separation is the energy to part one boundary into two faces in 2 times its repeat, so it has no plastic work and no larger reconstruction. The faces are as the cut leaves them, and may keep part of the boundary. They may also be rough, or rebuild within that repeat as they relax. r²SCAN relaxed the faces on a coarser mesh, and their energy is on one as fine as the bicrystal's. Wherever its k-points in the plane aren't the bicrystal's, the work counts from a further single point of the bicrystal on them. The values in PBEsol and RPBE are single points on r²SCAN's structures, scaled evenly to each method's own bulk volume. The bicrystal's mesh has 80 k-points, a Gaussian smearing of 0.15 eV is extrapolated to none, and the smooth cutoff's middle is 450 eV in r²SCAN, 450 eV in PBEsol and 450 eV in RPBE. The search for lower electronic states was on for these energies.", "search": "Potentials only proposed the structures. 1,247 trials, many with annealing, varied the grains' slide and the boundary's number of atoms, in repeats of up to 2 coincidence cells, at the crystal's own composition. Most ran on the learned potential NEP89, and the learned potential PET-MAD ranked the best. The first two searches, which were independent, ended on the same energy. r²SCAN relaxed 5 candidates, and this is the lowest that ended soundly, or the simplest within 0.003 J/m² plus 0.7% of it. The cut is the weaker in r²SCAN of the two weakest that the potential found in 737 trials, in the boundary's own repeat and a larger one. It tried flat and wavy cuts, and others from annealing which side each atom goes to, on a fitted count of broken bonds.", "lab_check": "Our energies of conducting compounds' boundaries have no lab check, as we found no usable measurement.", "our_tests": "These are of samples from all our crystals. Of 62 boundaries searched again, about three times as long and from other seeds, 4 fell by 3 to 5% in energy and no other by over 1%. In 30, grains 1.7 times as thick changed the energy by 1.3% on average (at most 6.5%), and the excess volume by 0.03 Å (10% of its mean). Relaxing 13 again, with no symmetry and the program's own tolerances and test for saddles, left 12 within 0.5%, while one grain of the other transformed. On six, VASP's r²SCAN was within 3% of our DFT code's in the work of separation, and in the energy within 4%, or 0.003 J/m² for a twin of 0.02.", "doubts": ["Its work of separation is an upper bound, as a larger repeat or a further search may find a weaker cut."], "geometry": {"relation": "The upper grain is the lower one turned by 180° about the boundary's normal.", "disorientation_deg": 30, "lower_grain's_directions": {"x": "[010]", "y": "[-901]"}, "r²SCAN_lattice_constants_A": [3.202, 3.202, 7.818], "in_series": ["symmetric tilt about [010], at 30° (the tilt angle, which is 0° on (001))"]}, "boundary_energy_J_m2": {"r²SCAN": 1.948, "PBEsol": 1.966, "RPBE": 1.756}, "work_of_separation_J_m2": {"r²SCAN": 3.18, "PBEsol": 3.53, "RPBE": 2.71}, "agreement": "The methods agree on the sign of the boundary's energy, and span 11% of r²SCAN's value. The methods agree on the sign of the work of separation, and span 26% of r²SCAN's value.", "r²SCAN_plain_faces": {"about": "r²SCAN relaxed the perfect crystal's slab, 14 Å thick or more and in its smallest repeat, at the flat cut on this plane that the potential found weakest. Where the grains' planes differ, it's the mean of their two slabs. They weren't rebuilt, and here lie well above the faces that the boundary's own cut leaves. The work to those faces is the work of that cleaving less the boundary's energy.", "work_of_cleaving_the_perfect_crystal_J_m2": 5.54, "work_of_separation_to_those_faces_J_m2": 3.59}, "r²SCAN_form": {"about": "A bond joins unlike atoms within 3.28 Å, so any between like atoms go uncounted. An atom is disturbed if its nearest shells, of twelve or more atoms, lie, as a root mean square, over a tenth of the shortest bond from their places in either grain. A hole's radius is the distance from its middle to the nearest nucleus. Counts are for one boundary.", "excess_volume_A3_per_A2": 0.25, "repeat_in_coincidence_cells": 1, "repeat's_area_A2": 47.8, "the_boundary's_plane_is": "no mirror or glide plane", "disturbed_atoms_per_nm2": 39.7, "net_bonds_missing_per_nm2": 18.8, "bonds_cut_in_separation_per_nm2": 19.9, "shortest_distances_A": {"bicrystal": {"Mo–Mo": 3.09, "Mo–Si": 2.34, "Si–Si": 2.28}, "bulk": {"Mo–Mo": 3.2, "Mo–Si": 2.6, "Si–Si": 2.58}}, "roomiest_hole's_radius_A": {"bicrystal": 2.1, "bulk": 1.73}}, "r²SCAN_sites": {"about": "The 12 most disturbed of the boundary's unlike sites, and then the bulk's.", "columns": ["element", "height_over_the_boundary_A", "in_each_repeat", "bonds", "shortest_bond_A", "mean_bond_A", "voronoi_volume_A3"], "rows": [["Si", 0.47, 1, 3, 2.49, 2.69, 14.8], ["Si", -1.04, 1, 6, 2.5, 2.56, 14.2], ["Mo", -0.14, 1, 7, 2.34, 2.49, 14.3], ["Si", 1.1, 1, 5, 2.34, 2.52, 13.2], ["Mo", -0.91, 1, 9, 2.48, 2.62, 13.9], ["Si", 0.24, 1, 4, 2.55, 2.6, 15.0], ["Si", 0.97, 1, 3, 2.48, 2.5, 13.8], ["Si", -0.88, 1, 3, 2.49, 2.53, 14.4], ["Si", -1.89, 1, 4, 2.52, 2.55, 14.2], ["Mo", -1.85, 1, 8, 2.49, 2.53, 13.7], ["Mo", 0.96, 1, 10, 2.57, 2.66, 14.0], ["Si", 1.76, 1, 6, 2.45, 2.69, 14.7], ["Mo", "bulk", null, 10, 2.6, 2.61, 13.3], ["Si", "bulk", null, 5, 2.6, 2.61, 13.4]]}, "r²SCAN_other_forms": [{"repeat_in_coincidence_cells": 1, "boundary_energy_J_m2": 2.023, "excess_volume_A3_per_A2": 0.3}, {"repeat_in_coincidence_cells": 1, "boundary_energy_J_m2": 2.062, "excess_volume_A3_per_A2": 0.27}], "r²SCAN_structure": {"about": "The relaxed bicrystal, in Cartesian Å. One boundary lies at z = 12.83, and the other at about 0.", "cell": [[3.202, 0.0, 0.0], [-1.601, 14.929, 0.0], [0.0, 0.0, 25.66]], "atoms": ["Si 0.00 0.59 0.24", "Si 1.60 5.54 0.47", "Mo 1.60 2.58 0.96", "Si 0.00 7.49 0.97", "Si 1.60 12.85 1.10", "Si 1.60 9.32 1.76", "Si 0.00 4.36 1.90", "Mo 0.00 14.51 1.94", "Mo 0.00 11.33 2.62", "Si 0.00 1.40 2.70", "Si 1.60 6.27 2.81", "Mo 0.00 8.15 3.43", "Si 1.60 13.18 3.54", "Si 1.60 3.22 3.58", "Si 1.60 10.10 4.25", "Mo 0.00 5.10 4.38", "Si 1.60 0.16 4.41", "Si 0.00 11.96 5.17", "Si 1.60 7.00 5.21", "Mo 0.00 2.05 5.22", "Si 0.00 8.90 6.02", "Mo 1.60 13.87 6.04", "Si 1.60 3.91 6.07", "Mo 1.60 10.76 6.82", "Si 1.60 0.82 6.89", "Si 0.00 5.81 6.92", "Si 0.00 12.63 7.68", "Mo 1.60 7.69 7.69", "Si 0.00 2.72 7.77", "Si 0.00 9.55 8.53", "Si 1.60 14.52 8.55", "Mo 1.60 4.61 8.56", "Si 1.60 11.42 9.35", "Si 0.00 6.51 9.41", "Mo 1.60 1.50 9.45", "Mo 0.00 13.30 10.18", "Si 0.00 3.46 10.22", "Si 1.60 8.42 10.32", "Si 0.00 0.24 10.94", "Mo 0.00 10.31 10.98", "Si 1.60 5.34 11.16", "Si 1.60 12.05 11.79", "Mo 0.00 7.19 11.92", "Si 1.60 2.31 11.95", "Mo 0.00 4.06 12.69", "Si 1.60 14.34 13.07", "Si 0.00 9.39 13.30", "Mo 0.00 12.35 13.79", "Si 1.60 7.44 13.80", "Si 0.00 2.08 13.93", "Si 0.00 5.61 14.59", "Si 1.60 10.57 14.73", "Mo 1.60 0.42 14.77", "Mo 1.60 3.60 15.44", "Si 1.60 13.52 15.53", "Si 0.00 8.66 15.64", "Mo 1.60 6.78 16.26", "Si 0.00 1.75 16.37", "Si 0.00 11.71 16.41", "Si 0.00 4.83 17.08", "Mo 1.60 9.83 17.21", "Si 0.00 14.77 17.24", "Si 1.60 2.97 18.00", "Si 0.00 7.93 18.04", "Mo 1.60 12.88 18.05", "Si 1.60 6.03 18.85", "Mo 0.00 1.06 18.87", "Si 0.00 11.02 18.90", "Mo 0.00 4.17 19.65", "Si 0.00 14.11 19.72", "Si 1.60 9.12 19.75", "Si 1.60 2.30 20.51", "Mo 0.00 7.24 20.52", "Si 1.60 12.21 20.60", "Si 1.60 5.38 21.36", "Si 0.00 0.41 21.38", "Mo 0.00 10.32 21.39", "Si 0.00 3.51 22.18", "Si 1.60 8.42 22.24", "Mo 0.00 13.43 22.28", "Mo 1.60 1.63 23.01", "Si 1.60 11.47 23.05", "Si 0.00 6.51 23.15", "Si 1.60 14.69 23.77", "Mo 1.60 4.61 23.81", "Si 0.00 9.59 23.99", "Si 0.00 2.88 24.62", "Mo 1.60 7.74 24.75", "Si 0.00 12.62 24.78", "Mo 1.60 10.87 25.52"]}, "run_times": ["search for the boundary's low forms, on the learned potential NEP89 (in LAMMPS) and the learned potential PET-MAD, 2 runs: 935 to 1,090 s each on 16 vCPUs (AMD EPYC).", "r²SCAN relaxation of the bulk, in our DFT code (3 atoms): 138 s on 16 vCPUs (AMD EPYC).", "r²SCAN relaxation of one form of the boundary, with single points of it and of the perfect crystal, in our DFT code, 4 runs (90 atoms): 264 to 393 s each on 16 vCPUs (AMD EPYC).", "r²SCAN relaxation of one form of the boundary, with single points of it and of the perfect crystal, in our DFT code (180 atoms): 288 s on 32 vCPUs (AMD EPYC).", "r²SCAN single points of the bicrystal and the perfect crystal, in our DFT code, 3 runs (90 atoms): 1,120 to 1,183 s each on 16 vCPUs (AMD EPYC).", "search for the weakest cut, on the learned potential PET-MAD, 2 runs (90 to 180 atoms): 87 to 256 s each on 16 vCPUs (AMD EPYC).", "r²SCAN relaxation and single point of the cleaved cell, in our DFT code (90 atoms): 702 s on 32 vCPUs (AMD EPYC).", "search for the weakest cut, by annealing on broken bonds and then on the learned potential PET-MAD, 2 runs (90 to 180 atoms): 253 to 324 s each on 16 vCPUs (AMD EPYC, Intel Xeon).", "r²SCAN relaxation and single point of the cleaved cell, in our DFT code, 3 runs (51 to 180 atoms): 31 to 118 s each on one H100.", "r²SCAN single point of the bicrystal, on the k-points of its wider cleaved cell, in our DFT code (90 atoms): 50 s on one H100.", "PBEsol relaxation of the bulk, in our DFT code (3 atoms): 99 s on 16 vCPUs (AMD EPYC).", "PBEsol single points of the bicrystal and the perfect crystal, in our DFT code (45 atoms): 560 s on 16 vCPUs (AMD EPYC).", "PBEsol single point of the cleaved cell, in our DFT code (180 atoms): 28 s on one H100.", "PBEsol single point of the bicrystal, on the k-points of its wider cleaved cell, in our DFT code (90 atoms): 37 s on one H100.", "RPBE relaxation of the bulk, in our DFT code (3 atoms): 151 s on 16 vCPUs (AMD EPYC).", "RPBE single points of the bicrystal and the perfect crystal, in our DFT code (45 atoms): 627 s on 16 vCPUs (AMD EPYC).", "RPBE single point of the cleaved cell, in our DFT code (180 atoms): 41 s on one H100.", "RPBE single point of the bicrystal, on the k-points of its wider cleaved cell, in our DFT code (90 atoms): 29 s on one H100.", "search for the perfect crystal's weakest flat cut, on the learned potential PET-MAD (51 atoms): 26 s on 8 vCPUs (AMD EPYC)."]}